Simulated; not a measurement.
{"formula": "RbAtF", "space_group": "I4/mmm", "property": "band gap", "method": {"name": "HSE06, without phonons or spin–orbit coupling, but for the values that name the coupling", "program": "dft", "known_error": "We have no test against measurement on compounds of Po or At, and in our tests on 56 of Tl, Pb or Bi, HSE06 without spin–orbit coupling missed the measured gap by 0.5 eV on average, and was usually too wide."}, "notes": ["The change that spin–orbit coupling makes to the gap is from HSE06 made self-consistent with it.", "In our tests on 16 gaps under 4 eV, HSE06 with the coupling was 0.2 eV narrower than measured on average, and it can be 1 eV narrower in an ionic crystal.", "Coordinates of k are in the reciprocal axes of the conventional cell.", "The remaining notes are on the crystal's structure and ground state.", "Nearly all the compounds of At from which the hull is built are copies of like elements' compounds, so a missing competing phase is likelier than usual.", "Spin–orbit coupling, left out unless a result names it, is strong in At. In our r²SCAN tests it raised four astatides' formation energies by 0.2 eV per At atom, lowered KAtF₄'s by as much, and narrowed the astatides' gaps by up to 0.9 eV.", "The ground state's two gaps alone don't show whether spin–orbit coupling has inverted the bands."], "structure": {"cell": {"a": 4.174, "c": 21.387}, "sites": [["Rb", "4e", 0, 0, 0.1814], ["At", "4e", 0, 0, 0.4318], ["F", "4e", 0, 0, 0.3078]], "relaxed_in": "r²SCAN+rVV10", "starting_structure": "a guess, made by putting other elements into another crystal's structure, with its cell estimated from like compounds, by learned potentials and a fit to DFT's volumes"}, "values": {"band_gap_eV": 1.65, "gap_type": "indirect", "valence_top_at": "zone-boundary point k = (0.5, 0, 0.5)", "conduction_bottom_at": "zone-boundary point k = (0, 0, 1)", "least_direct_gap_eV": 1.92, "least_direct_gap_at": "zone-boundary point k = (0, 0, 1)", "band_gap_with_spin_orbit_eV": 1.21, "gap_type_with_spin_orbit": "direct, or nearly so", "least_direct_gap_with_spin_orbit_eV": 1.21}, "ground_state": {"method": "r²SCAN+rVV10", "program": "dft", "energy_above_hull_meV_per_atom": 52, "band_gap_eV": 1.03, "band_gap_with_spin_orbit_eV": 0.64, "magnetic_order": "none"}, "run_times": {"this_property": ["HSE06 single point with band energies (6 atoms, 147 k-points, bands at 2 k-points): 47 s on 16 vCPUs (Intel Xeon).", "HSE06+SOC single point with band energies (6 atoms, 147 k-points, bands at 2 k-points): 5.7 min on 32 vCPUs (Intel Xeon).", "Together these used 3.2 vCPU-hours."]}}